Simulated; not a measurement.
{"series": "Clusters of 4 Sb atoms", "what_changes": "the substrate", "about": "These values are gathered from the members' own records, and the series may have further members that aren't given here. A pair of members is compared in the methods that have both. The methods disagree on it if two put it in opposite orders, each by more than any stated margin, and it's otherwise too close to tell if one is within that margin. Signs are counted likewise. A percentage is null where the mean size is within the margin. Agreement between methods doesn't show that they're right.", "quantities": [{"quantity": "heaped less flat, for the whole cluster (positive if flat is lower), in eV", "methods_and_checks": ["Slab DFT in our DFT code, on the lowest flat and heaped clusters that a search with learned potentials and DFT found. Each semilocal method relaxed those, and any hybrid's or VASP's values are single points. A positive binding is a gain. One that breaks or much stretches a bond of the slab counts as reacted, and is used only where no other was found, or where most clusters react. A cluster is heaped if an atom sits on top of others, or stands over 1.2 Å above one and clearly further from the slab, so an upright one counts. Any other is called flat, and can be tilted, puckered or even three-dimensional. Either may be a saddle. This method missed our own marks against measurements. In r²SCAN+rVV10, dimers' binding on metals had a median error of 47% (0.09 eV; always guessing the measured median gives 34%), too strong in 6 of 14, with the right sign in 10 of 11 changes over 0.1 eV. Lone atoms' binding, nearly all on metals, had a median error of 26% (0.53 eV; always guessing the measured median gives 15%), too strong in 21 of 26, with the right sign in 48 of 62 changes over 0.1 eV. Whether the flat cluster of six is the lower gave the observed wetting in 50 of 59 pairs, and wrongly said 'wets' in 9 and 'does not wet' in 0, while guessing that metals alone are wetted gets 50. No nitride, silica or passivated face was among these. The search can miss a form's lowest cluster, and the slab, its mesh or a sheet's cell can be too small. A search of twice the effort from another seed, on 25 random pairs whose surface mostly stays intact, ended over 0.1 eV lower for 8 of 129 structures and as much higher for 1 (by at most 1.2 eV, or 11% of that one's binding against free atoms). It found 6 forms that the first hadn't, and missed 3. With a denser mesh (and a metal one layer thicker) or a wider sheet, the binding per atom of 12 clusters of four against free atoms moved by at most 0.09 eV (2%). Heaped less flat moved by at most 0.11 eV (10% of its mean size), but for one case whose new search missed the lowest heap, by 2.0 eV."], "members": [{"member": "4H-SiC(0001), with one H on each top Si atom", "note": "Its own record lists doubts.", "r²SCAN+rVV10": -1.71, "PBEsol": -1.98, "rev-vdW-DF2": -1.78, "HSE06+D3(BJ)": -1.73}, {"member": "Ag(111)", "r²SCAN+rVV10": 1.67, "RPBE": 1.02, "PBEsol": 1.48}, {"member": "Al(111)", "r²SCAN+rVV10": 0.58, "RPBE": 0.57, "PBEsol": 0.63}, {"member": "Co(0001)", "note": "In r²SCAN+rVV10 its lone adatom is another, from a wider search. Its own record lists doubts.", "RPBE": 2.35, "r²SCAN+rVV10": 2.96}, {"member": "Ir(111)", "r²SCAN+rVV10": 3.33, "RPBE": 2.82, "PBEsol": 3.18}, {"member": "Pt(111)", "note": "Its own record lists doubts.", "r²SCAN+rVV10": 3.0, "PBEsol": 2.81}, {"member": "Rh(111)", "note": "Its own record lists doubts.", "PBEsol": 3.12, "r²SCAN+rVV10": 3.16, "RPBE": 2.71}, {"member": "Ru(0001)", "note": "Its own record lists doubts.", "r²SCAN+rVV10": 3.45, "RPBE": 2.93, "PBEsol": 3.23}, {"member": "Ru(0001), with a full layer of H in fcc hollows", "note": "Its own record lists doubts.", "r²SCAN+rVV10": 1.83, "RPBE": 1.44, "PBEsol": 1.88}, {"member": "Ru(0001), with a quarter layer of O in hcp hollows (2×2)", "note": "Its own record lists doubts.", "r²SCAN+rVV10": 1.85, "RPBE": 1.52, "PBEsol": 1.76}, {"member": "Si(111), with one CH₃ on each top Si atom", "note": "A cluster on top may be only metastable, and bindings can't be compared between metals here. Its own record lists doubts.", "r²SCAN+rVV10": -1.69, "PBEsol": -1.96, "rev-vdW-DF2": -1.76, "HSE06+D3(BJ)": -1.71}, {"member": "Si(111), with one H on each top Si atom", "note": "Its flat form's atoms differ in height by 0.8 Å, so that form isn't a level layer. Its own record lists doubts.", "r²SCAN+rVV10": -1.67, "rev-vdW-DF2": -1.74, "HSE06+D3(BJ)": -1.65}, {"member": "Ti(0001)", "note": "Its own record lists doubts.", "PBEsol": 4.69, "RPBE": 4.09}, {"member": "TiN(111), with a full layer of F in the places of the next N", "note": "Its own record lists doubts.", "r²SCAN+rVV10": -1.69, "RPBE": -1.71, "PBEsol": -1.99}, {"member": "TiN(111), with a full layer of NH in the places of the next N", "note": "In RPBE a structure is from another search. Its own record lists doubts.", "r²SCAN+rVV10": -1.14, "RPBE": -1.45, "PBEsol": -1.33}, {"member": "TiN(111), with a full layer of O in the places of the next N", "note": "Its flat form's atoms differ in height by 1.0 Å, so that form isn't a level layer.", "r²SCAN+rVV10": -1.0, "RPBE": -1.56, "PBEsol": -0.87}, {"member": "W(110), with half a layer of O in threefold hollows (2×1)", "note": "Its flat form's atoms differ in height by 1.1 Å, so that form isn't a level layer. Its own record lists doubts.", "r²SCAN+rVV10": 0.94, "RPBE": 0.34, "PBEsol": 0.91}, {"member": "a free monolayer of MoS₂, with one top S in 16 missing", "note": "Its flat form's atoms differ in height by 1.3 Å, so that form isn't a level layer. Its own record lists doubts.", "r²SCAN+rVV10": -2.25, "HSE06+D3(BJ)": -2.95}, {"member": "bare AlN(10-10)", "r²SCAN+rVV10": 1.26, "PBEsol": 1.31, "rev-vdW-DF2": 1.34, "HSE06+D3(BJ)": 1.72}, {"member": "bare CoSi₂(111), ending in a Si–Co–Si trilayer", "r²SCAN+rVV10": 1.43, "RPBE": 1.38}, {"member": "bare GaAs(110)", "r²SCAN+rVV10": 0.75, "PBEsol": 0.63, "rev-vdW-DF2": 0.65, "HSE06+D3(BJ)": 0.8}, {"member": "bare GaN(10-10)", "r²SCAN+rVV10": 0.9, "PBEsol": 0.79, "rev-vdW-DF2": 0.98, "HSE06+D3(BJ)": 1.1}, {"member": "bare Ge(100), with buckled dimers (p(2×2))", "note": "Its own record lists doubts.", "r²SCAN+rVV10": 0.34, "PBEsol": 0.33, "rev-vdW-DF2": 0.22, "HSE06+D3(BJ)": 0.42}, {"member": "bare InP(110)", "r²SCAN+rVV10": 0.43, "PBEsol": 0.36, "rev-vdW-DF2": 0.41, "HSE06+D3(BJ)": 0.45}, {"member": "bare MgO(100)", "r²SCAN+rVV10": -1.32, "PBEsol": -1.35, "rev-vdW-DF2": -1.37, "HSE06+D3(BJ)": -0.99}, {"member": "bare NiAl(110)", "r²SCAN+rVV10": 3.03, "RPBE": 2.39}, {"member": "bare RuAl(110)", "note": "Its own record lists doubts.", "PBEsol": 2.51, "r²SCAN+rVV10": 2.56, "RPBE": 2.12}, {"member": "bare RuO₂(110)", "note": "Its own record lists doubts.", "PBEsol": 1.08, "r²SCAN+rVV10": 1.08, "RPBE": 0.71}, {"member": "bare Si(100), with buckled dimers (p(2×2))", "note": "In PBEsol and rev-vdW-DF2 its lone adatom is another, from a wider search. Its own record lists doubts.", "r²SCAN+rVV10": 0.75, "PBEsol": 0.71, "rev-vdW-DF2": 0.55, "HSE06+D3(BJ)": 0.65}, {"member": "bare TaC(100)", "r²SCAN+rVV10": 0.88, "RPBE": 0.72, "PBEsol": 0.75}, {"member": "bare TiC(100)", "r²SCAN+rVV10": 1.38, "RPBE": 1.06, "PBEsol": 1.39}, {"member": "bare TiN(100)", "r²SCAN+rVV10": 0.75, "RPBE": 0.55, "PBEsol": 0.44}, {"member": "bare ZrN(100)", "note": "Its own record lists doubts.", "r²SCAN+rVV10": 0.76, "RPBE": 0.82, "PBEsol": 0.66}, {"member": "bare cubic TaN(100), distorted", "note": "In r²SCAN+rVV10 and RPBE its lone adatom is another, from a wider search. Its own record lists doubts.", "PBEsol": 0.96, "r²SCAN+rVV10": 0.97, "RPBE": 1.01}, {"member": "bare monoclinic HfO₂(-111)", "note": "Its flat form's atoms differ in height by 0.8 Å, so that form isn't a level layer. In PBEsol its lone adatom is another, from a wider search.", "r²SCAN+rVV10": -0.39, "PBEsol": -0.54, "rev-vdW-DF2": -0.47, "HSE06+D3(BJ)": -0.25}, {"member": "bare rutile TiO₂(110)", "note": "Its own record lists doubts.", "r²SCAN+rVV10": -0.41, "PBEsol": -0.61, "rev-vdW-DF2": -0.5, "HSE06+D3(BJ)": -0.13}, {"member": "bare tetragonal W₂N(001), of the β-Mo₂N type", "note": "Its own record lists doubts.", "PBEsol": 3.17, "r²SCAN+rVV10": 3.44, "RPBE": 2.51}, {"member": "bare wurtzite ZnO(10-10)", "note": "Its flat form's atoms differ in height by 1.0 Å, so that form isn't a level layer.", "r²SCAN+rVV10": 0.36, "PBEsol": 0.2, "rev-vdW-DF2": 0.32, "HSE06+D3(BJ)": 0.46}, {"member": "bare α-Al₂O₃(0001)", "note": "Its flat form's atoms differ in height by 1.1 Å, so that form isn't a level layer.", "r²SCAN+rVV10": -0.41, "PBEsol": -0.49, "rev-vdW-DF2": -0.38, "HSE06+D3(BJ)": -0.19}, {"member": "bare β-Mo₂N(001)", "note": "Its own record lists doubts.", "PBEsol": 2.87}, {"member": "bare β-Si₃N₄(0001)", "note": "Its flat form's atoms differ in height by 1.0 Å, so that form isn't a level layer. Its own record lists doubts.", "r²SCAN+rVV10": -1.82, "PBEsol": -1.75, "rev-vdW-DF2": -1.75, "HSE06+D3(BJ)": -1.86}, {"member": "graphene", "r²SCAN+rVV10": -1.68, "PBEsol": -1.98, "rev-vdW-DF2": -1.75}, {"member": "hydroxylated monoclinic HfO₂(-111), with 2.3 terminal OH and 2.3 bridging OH per nm²", "note": "Its flat form's atoms differ in height by 1.0 Å, so that form isn't a level layer.", "r²SCAN+rVV10": -0.93, "PBEsol": -0.98, "rev-vdW-DF2": -0.9, "HSE06+D3(BJ)": -0.85}, {"member": "hydroxylated α-Al₂O₃(0001), with 15.3 bridging OH per nm²", "note": "Its flat form's atoms differ in height by 0.9 Å, so that form isn't a level layer.", "r²SCAN+rVV10": -1.65, "rev-vdW-DF2": -1.71, "HSE06+D3(BJ)": -1.63}, {"member": "monolayer 1T-HfS₂", "note": "Its flat form's atoms differ in height by 0.8 Å, so that form isn't a level layer. In PBEsol its lone adatom is another, from a wider search.", "r²SCAN+rVV10": -1.63, "rev-vdW-DF2": -1.54, "HSE06+D3(BJ)": -1.57}, {"member": "monolayer 1T-PtSe₂", "note": "Its own record lists doubts.", "r²SCAN+rVV10": -1.57, "PBEsol": -1.35, "rev-vdW-DF2": -1.31, "HSE06+D3(BJ)": -1.36}, {"member": "monolayer 1T-SnS₂", "note": "Its flat form's atoms differ in height by 1.1 Å, so that form isn't a level layer.", "r²SCAN+rVV10": -1.6, "HSE06+D3(BJ)": -1.57}, {"member": "monolayer MoSe₂", "note": "In PBEsol its lone adatom is another, from a wider search. Its own record lists doubts.", "r²SCAN+rVV10": -1.62, "PBEsol": -1.84, "rev-vdW-DF2": -1.66, "HSE06+D3(BJ)": -1.53}, {"member": "monolayer MoS₂", "r²SCAN+rVV10": -1.63, "PBEsol": -1.87, "rev-vdW-DF2": -1.67, "HSE06+D3(BJ)": -1.55}, {"member": "monolayer MoTe₂", "r²SCAN+rVV10": -1.58, "PBEsol": -1.75, "rev-vdW-DF2": -1.61, "HSE06+D3(BJ)": -1.45}, {"member": "monolayer WSe₂", "note": "Its own record lists doubts.", "r²SCAN+rVV10": -1.63, "PBEsol": -1.87, "rev-vdW-DF2": -1.68, "HSE06+D3(BJ)": -1.53, "r²SCAN+rVV10 in VASP": -1.63}, {"member": "monolayer WS₂", "note": "Its flat form's atoms differ in height by 1.0 Å, so that form isn't a level layer. Its own record lists doubts.", "r²SCAN+rVV10": -1.67, "PBEsol": -1.93, "rev-vdW-DF2": -1.72, "HSE06+D3(BJ)": -1.62}, {"member": "monolayer h-BN", "r²SCAN+rVV10": -1.68, "PBEsol": -1.98, "rev-vdW-DF2": -1.75, "HSE06+D3(BJ)": -1.68}, {"member": "α-cristobalite SiO₂(101) with 2.4 OSiMe₃ and 2.4 OH per nm²", "note": "Its flat form's atoms differ in height by 1.6 Å, so that form isn't a level layer. Its own record lists doubts.", "r²SCAN+rVV10": -1.76, "PBEsol": -1.97, "rev-vdW-DF2": -1.81, "HSE06+D3(BJ)": -1.84}, {"member": "α-cristobalite SiO₂(101) with 4.9 F per nm²", "note": "Its flat form's atoms differ in height by 1.3 Å, so that form isn't a level layer.", "r²SCAN+rVV10": -1.66, "PBEsol": -1.98, "rev-vdW-DF2": -1.75, "HSE06+D3(BJ)": -1.67}, {"member": "β-Si₃N₄(10-10) with 4.5 NH₂ and 4.5 NH per nm²", "r²SCAN+rVV10": -1.16, "PBEsol": -1.17, "rev-vdW-DF2": -1.07, "HSE06+D3(BJ)": -1.05}, {"member": "θ-TaN(0001), with a full layer of NH in the places of the next N", "note": "Its own record lists doubts.", "PBEsol": -1.6, "r²SCAN+rVV10": -1.42, "RPBE": -1.58}], "agreement": {"margin": 0.05, "PBEsol against r²SCAN+rVV10": {"on_each_member's_sign": {"agree": 47, "disagree": 0}, "on_each_pair's_order": {"agree": 994, "disagree": 14, "too_close_to_tell": 73}, "mean_difference": -0.121, "mean_absolute_difference_as_percent_of_the_mean_size": 10.1, "mean_absolute_difference_in_changes_between_members_as_percent_of_their_mean_size": 7.8}, "HSE06+D3(BJ) against r²SCAN+rVV10": {"on_each_member's_sign": {"agree": 30, "disagree": 0}, "on_each_pair's_order": {"agree": 366, "disagree": 1, "too_close_to_tell": 68}, "mean_difference": 0.063, "mean_absolute_difference_as_percent_of_the_mean_size": 10.0, "mean_absolute_difference_in_changes_between_members_as_percent_of_their_mean_size": 16.3}, "rev-vdW-DF2 against r²SCAN+rVV10": {"on_each_member's_sign": {"agree": 29, "disagree": 0}, "on_each_pair's_order": {"agree": 328, "disagree": 2, "too_close_to_tell": 76}, "mean_difference": -0.0252, "mean_absolute_difference_as_percent_of_the_mean_size": 6.1, "mean_absolute_difference_in_changes_between_members_as_percent_of_their_mean_size": 8.6}, "RPBE against r²SCAN+rVV10": {"on_each_member's_sign": {"agree": 23, "disagree": 0}, "on_each_pair's_order": {"agree": 230, "disagree": 11, "too_close_to_tell": 12}, "mean_difference": -0.353, "mean_absolute_difference_as_percent_of_the_mean_size": 20.2, "mean_absolute_difference_in_changes_between_members_as_percent_of_their_mean_size": 16.9}}}, {"quantity": "binding per atom, against lone adatoms, in eV", "methods_and_checks": ["Slab DFT in our DFT code, on the lowest flat and heaped clusters that a search with learned potentials and DFT found. Each semilocal method relaxed those, and any hybrid's or VASP's values are single points. A positive binding is a gain. One that breaks or much stretches a bond of the slab counts as reacted, and is used only where no other was found, or where most clusters react. A cluster is heaped if an atom sits on top of others, or stands over 1.2 Å above one and clearly further from the slab, so an upright one counts. Any other is called flat, and can be tilted, puckered or even three-dimensional. Either may be a saddle. This method missed our own marks against measurements. In r²SCAN+rVV10, dimers' binding on metals had a median error of 47% (0.09 eV; always guessing the measured median gives 34%), too strong in 6 of 14, with the right sign in 10 of 11 changes over 0.1 eV. Lone atoms' binding, nearly all on metals, had a median error of 26% (0.53 eV; always guessing the measured median gives 15%), too strong in 21 of 26, with the right sign in 48 of 62 changes over 0.1 eV. Whether the flat cluster of six is the lower gave the observed wetting in 50 of 59 pairs, and wrongly said 'wets' in 9 and 'does not wet' in 0, while guessing that metals alone are wetted gets 50. No nitride, silica or passivated face was among these. The search can miss a form's lowest cluster, and the slab, its mesh or a sheet's cell can be too small. A search of twice the effort from another seed, on 25 random pairs whose surface mostly stays intact, ended over 0.1 eV lower for 8 of 129 structures and as much higher for 1 (by at most 1.2 eV, or 11% of that one's binding against free atoms). It found 6 forms that the first hadn't, and missed 3. With a denser mesh (and a metal one layer thicker) or a wider sheet, the binding per atom of 12 clusters of four against free atoms moved by at most 0.09 eV (2%). Heaped less flat moved by at most 0.11 eV (10% of its mean size), but for one case whose new search missed the lowest heap, by 2.0 eV."], "members": [{"member": "4H-SiC(0001), with one H on each top Si atom", "note": "Its own record lists doubts.", "r²SCAN+rVV10": 2.23, "PBEsol": 2.59, "rev-vdW-DF2": 2.36, "HSE06+D3(BJ)": 2.2}, {"member": "Ag(111)", "r²SCAN+rVV10": 0.44, "RPBE": 0.42, "PBEsol": 0.45}, {"member": "Al(111)", "r²SCAN+rVV10": -0.22, "RPBE": -0.23, "PBEsol": -0.16}, {"member": "Co(0001)", "note": "In r²SCAN+rVV10 its lone adatom is another, from a wider search. Its own record lists doubts.", "RPBE": 0.11, "r²SCAN+rVV10": 0.08}, {"member": "Cu(100)", "r²SCAN+rVV10": 0.03, "RPBE": 0.04, "PBEsol": 0.06}, {"member": "Cu(111)", "r²SCAN+rVV10": 0.28, "RPBE": 0.26, "PBEsol": 0.33}, {"member": "Ir(111)", "r²SCAN+rVV10": -0.14, "RPBE": -0.15, "PBEsol": -0.12}, {"member": "Mo(110)", "note": "Its own record lists doubts.", "r²SCAN+rVV10": -0.23, "RPBE": -0.23, "PBEsol": -0.19}, {"member": "Pt(111)", "note": "Its own record lists doubts.", "r²SCAN+rVV10": -0.43, "PBEsol": -0.38}, {"member": "Rh(111)", "note": "Its own record lists doubts.", "PBEsol": -0.03, "r²SCAN+rVV10": -0.04, "RPBE": -0.06}, {"member": "Ru(0001)", "note": "Its own record lists doubts.", "r²SCAN+rVV10": 0.02, "RPBE": 0.01, "PBEsol": 0.05}, {"member": "Ru(0001), with a full layer of H in fcc hollows", "note": "The lone adatom has pushed an H beneath the metal's top layer. So a binding against lone adatoms counts that gain for every one of them, and doesn't say how atoms bind when they meet on the intact surface. Its own record lists doubts.", "r²SCAN+rVV10": -0.14, "RPBE": -0.14, "PBEsol": -0.09}, {"member": "Ru(0001), with a quarter layer of O in hcp hollows (2×2)", "note": "Its own record lists doubts.", "r²SCAN+rVV10": -0.24, "RPBE": -0.26, "PBEsol": -0.23}, {"member": "Si(100)-(2×1), with one H on each dimer atom", "note": "Its flat form's atoms differ in height by 1.8 Å, so that form isn't a level layer. Its own record lists doubts.", "r²SCAN+rVV10": 2.14, "PBEsol": 1.8, "rev-vdW-DF2": 2.04, "HSE06+D3(BJ)": 2.03}, {"member": "Si(111), with one CH₃ on each top Si atom", "note": "A cluster on top may be only metastable, and bindings can't be compared between metals here. Its own record lists doubts.", "r²SCAN+rVV10": 2.22, "PBEsol": 2.6, "rev-vdW-DF2": 2.36, "HSE06+D3(BJ)": 2.22}, {"member": "Si(111), with one H on each top Si atom", "note": "Its flat form's atoms differ in height by 0.8 Å, so that form isn't a level layer. Its own record lists doubts.", "r²SCAN+rVV10": 2.2, "PBEsol": 2.53, "rev-vdW-DF2": 2.33, "HSE06+D3(BJ)": 2.17}, {"member": "Ta(110)", "note": "Its own record lists doubts.", "r²SCAN+rVV10": -0.02, "RPBE": -0.03, "PBEsol": 0.03}, {"member": "Ti(0001)", "note": "Its own record lists doubts.", "PBEsol": -0.04, "RPBE": -0.1}, {"member": "TiN(111), with a full layer of F in the places of the next N", "note": "Its own record lists doubts.", "r²SCAN+rVV10": 2.23, "RPBE": 2.13, "PBEsol": 2.62}, {"member": "TiN(111), with a full layer of NH in the places of the next N", "note": "In RPBE a structure is from another search. Its own record lists doubts.", "r²SCAN+rVV10": 1.88, "RPBE": 1.99, "PBEsol": 1.53}, {"member": "TiN(111), with a full layer of O in the places of the next N", "note": "Its flat form's atoms differ in height by 1.0 Å, so that form isn't a level layer.", "r²SCAN+rVV10": 1.77, "RPBE": 1.91, "PBEsol": 1.62}, {"member": "W(110)", "note": "Its own record lists doubts.", "r²SCAN+rVV10": -0.2, "RPBE": -0.19, "PBEsol": -0.16}, {"member": "W(110), with half a layer of O in threefold hollows (2×1)", "note": "Its flat form's atoms differ in height by 1.1 Å, so that form isn't a level layer. Its own record lists doubts.", "r²SCAN+rVV10": -0.35, "RPBE": -0.31, "PBEsol": -0.36}, {"member": "a free monolayer of MoS₂, with one top S in 16 missing", "note": "The lone adatom sits in the cell's one vacancy, so a binding against lone adatoms or smaller clusters sets one cluster on one vacancy against parts that each have their own. It's far weaker than the binding of an atom that arrives over the perfect sheet, and a negative value doesn't mean that the atoms repel. Its flat form's atoms differ in height by 1.3 Å, so that form isn't a level layer. Its own record lists doubts.", "r²SCAN+rVV10": -0.63, "PBEsol": -0.74, "rev-vdW-DF2": -0.6, "HSE06+D3(BJ)": -0.97}, {"member": "bare AlN(10-10)", "r²SCAN+rVV10": 0.88, "PBEsol": 1.02, "rev-vdW-DF2": 0.93, "HSE06+D3(BJ)": 0.97}, {"member": "bare CoSi₂(111), ending in a Si–Co–Si trilayer", "r²SCAN+rVV10": -0.25, "RPBE": -0.25}, {"member": "bare GaAs(110)", "r²SCAN+rVV10": 0.9, "PBEsol": 0.85, "rev-vdW-DF2": 0.82, "HSE06+D3(BJ)": 0.96}, {"member": "bare GaN(10-10)", "r²SCAN+rVV10": 0.94, "PBEsol": 1.08, "rev-vdW-DF2": 0.99, "HSE06+D3(BJ)": 1.03}, {"member": "bare Ge(100), with buckled dimers (p(2×2))", "note": "Its own record lists doubts.", "r²SCAN+rVV10": 0.58, "PBEsol": 0.58, "rev-vdW-DF2": 0.42, "HSE06+D3(BJ)": 0.68}, {"member": "bare InP(110)", "r²SCAN+rVV10": 0.8, "PBEsol": 0.83, "rev-vdW-DF2": 0.77, "HSE06+D3(BJ)": 0.87}, {"member": "bare MgO(100)", "r²SCAN+rVV10": 1.77, "PBEsol": 1.96, "rev-vdW-DF2": 1.87, "HSE06+D3(BJ)": 1.72}, {"member": "bare NiAl(110)", "r²SCAN+rVV10": 0.12, "RPBE": 0.12}, {"member": "bare RuAl(110)", "note": "Its own record lists doubts.", "PBEsol": 0.04, "r²SCAN+rVV10": 0.02, "RPBE": 0.02}, {"member": "bare RuO₂(110)", "note": "Its own record lists doubts.", "PBEsol": 0.43, "r²SCAN+rVV10": 0.38, "RPBE": 0.5}, {"member": "bare Si(100), with buckled dimers (p(2×2))", "note": "In PBEsol and rev-vdW-DF2 its lone adatom is another, from a wider search. Its own record lists doubts.", "r²SCAN+rVV10": 0.56, "PBEsol": 0.48, "rev-vdW-DF2": 0.6, "HSE06+D3(BJ)": 0.64}, {"member": "bare TaC(100)", "r²SCAN+rVV10": -0.29, "RPBE": -0.15, "PBEsol": -0.31}, {"member": "bare TiC(100)", "r²SCAN+rVV10": 0.58, "RPBE": 0.54, "PBEsol": 0.57}, {"member": "bare TiN(100)", "r²SCAN+rVV10": 0.25, "RPBE": 0.46, "PBEsol": 0.24}, {"member": "bare TiN(111), ending in Ti", "note": "Its own record lists doubts.", "PBEsol": 0.07, "r²SCAN+rVV10": 0.02, "RPBE": 0.03}, {"member": "bare WC(0001), ending in W", "note": "Its own record lists doubts.", "r²SCAN+rVV10": 0.06, "RPBE": 0.05, "PBEsol": 0.1}, {"member": "bare ZrN(100)", "note": "Its own record lists doubts.", "r²SCAN+rVV10": -0.08, "RPBE": 0.15, "PBEsol": -0.08}, {"member": "bare cubic TaN(100), distorted", "note": "In r²SCAN+rVV10 and RPBE its lone adatom is another, from a wider search. Its own record lists doubts.", "PBEsol": 0.38, "r²SCAN+rVV10": 0.38, "RPBE": 0.5}, {"member": "bare monoclinic HfO₂(-111)", "note": "Its flat form's atoms differ in height by 0.8 Å, so that form isn't a level layer. In PBEsol its lone adatom is another, from a wider search.", "r²SCAN+rVV10": 1.29, "PBEsol": 1.42, "rev-vdW-DF2": 1.38, "HSE06+D3(BJ)": 1.27}, {"member": "bare rutile TiO₂(110)", "note": "Its own record lists doubts.", "r²SCAN+rVV10": 1.17, "PBEsol": 1.1, "rev-vdW-DF2": 1.02, "HSE06+D3(BJ)": 1.82}, {"member": "bare tetragonal W₂N(001), of the β-Mo₂N type", "note": "Its own record lists doubts.", "PBEsol": -0.65, "r²SCAN+rVV10": -0.67, "RPBE": -0.63}, {"member": "bare wurtzite ZnO(10-10)", "note": "Its flat form's atoms differ in height by 1.0 Å, so that form isn't a level layer.", "r²SCAN+rVV10": 0.97, "PBEsol": 1.12, "rev-vdW-DF2": 0.96, "HSE06+D3(BJ)": 1.05}, {"member": "bare α-Al₂O₃(0001)", "note": "Its flat form's atoms differ in height by 1.1 Å, so that form isn't a level layer.", "r²SCAN+rVV10": 1.42, "PBEsol": 1.62, "rev-vdW-DF2": 1.43, "HSE06+D3(BJ)": 1.49}, {"member": "bare β-Mo₂N(001)", "note": "Its own record lists doubts.", "PBEsol": -0.53}, {"member": "bare β-Si₃N₄(0001)", "note": "Its flat form's atoms differ in height by 1.0 Å, so that form isn't a level layer. Its own record lists doubts.", "r²SCAN+rVV10": 0.9, "PBEsol": 0.89, "rev-vdW-DF2": 0.92, "HSE06+D3(BJ)": 0.99}, {"member": "bare θ-TaN(0001), ending in Ta", "note": "Its own record lists doubts.", "PBEsol": -0.11, "r²SCAN+rVV10": -0.1, "RPBE": -0.17}, {"member": "graphene", "r²SCAN+rVV10": 2.22, "PBEsol": 2.61, "rev-vdW-DF2": 2.36}, {"member": "hydroxylated monoclinic HfO₂(-111), with 2.3 terminal OH and 2.3 bridging OH per nm²", "note": "Its flat form's atoms differ in height by 1.0 Å, so that form isn't a level layer.", "r²SCAN+rVV10": 1.58, "PBEsol": 1.82, "rev-vdW-DF2": 1.64, "HSE06+D3(BJ)": 1.53}, {"member": "hydroxylated α-Al₂O₃(0001), with 15.3 bridging OH per nm²", "note": "Its flat form's atoms differ in height by 0.9 Å, so that form isn't a level layer.", "r²SCAN+rVV10": 1.98, "PBEsol": 2.1, "rev-vdW-DF2": 1.96, "HSE06+D3(BJ)": 1.92}, {"member": "monolayer 1T-HfS₂", "note": "Its flat form's atoms differ in height by 0.8 Å, so that form isn't a level layer. In PBEsol its lone adatom is another, from a wider search.", "r²SCAN+rVV10": 1.91, "PBEsol": 1.67, "rev-vdW-DF2": 1.77, "HSE06+D3(BJ)": 1.79}, {"member": "monolayer 1T-PtSe₂", "note": "Its own record lists doubts.", "r²SCAN+rVV10": 1.79, "PBEsol": 1.8, "rev-vdW-DF2": 1.74, "HSE06+D3(BJ)": 1.79}, {"member": "monolayer 1T-SnS₂", "note": "Its flat form's atoms differ in height by 1.1 Å, so that form isn't a level layer.", "r²SCAN+rVV10": 1.59, "PBEsol": 1.13, "rev-vdW-DF2": 1.05, "HSE06+D3(BJ)": 1.66}, {"member": "monolayer MoSe₂", "note": "In PBEsol its lone adatom is another, from a wider search. Its own record lists doubts.", "r²SCAN+rVV10": 2.15, "PBEsol": 2.36, "rev-vdW-DF2": 2.24, "HSE06+D3(BJ)": 2.08}, {"member": "monolayer MoS₂", "r²SCAN+rVV10": 2.14, "PBEsol": 2.22, "rev-vdW-DF2": 2.08, "HSE06+D3(BJ)": 2.08}, {"member": "monolayer MoTe₂", "r²SCAN+rVV10": 2.01, "PBEsol": 2.09, "rev-vdW-DF2": 1.99, "HSE06+D3(BJ)": 1.9}, {"member": "monolayer WSe₂", "note": "Its own record lists doubts.", "r²SCAN+rVV10": 2.16, "PBEsol": 2.45, "rev-vdW-DF2": 2.26, "HSE06+D3(BJ)": 2.09}, {"member": "monolayer WS₂", "note": "Its flat form's atoms differ in height by 1.0 Å, so that form isn't a level layer. Its own record lists doubts.", "r²SCAN+rVV10": 2.17, "PBEsol": 2.48, "rev-vdW-DF2": 2.28, "HSE06+D3(BJ)": 2.12}, {"member": "monolayer h-BN", "r²SCAN+rVV10": 2.22, "PBEsol": 2.61, "rev-vdW-DF2": 2.36, "HSE06+D3(BJ)": 2.21}, {"member": "α-cristobalite SiO₂(101) with 2.4 OSiMe₃ and 2.4 OH per nm²", "note": "In r²SCAN+rVV10 the lone adatom has sunk into the surface, while 4 of the 4 atoms of the cluster that the energies use lie over 1.5 Å higher. So its bindings against lone adatoms include the cost of bringing those up, and don't say how atoms bind when they meet on top of the surface. Its flat form's atoms differ in height by 1.6 Å, so that form isn't a level layer. Its own record lists doubts.", "r²SCAN+rVV10": 2.13, "PBEsol": 2.63, "rev-vdW-DF2": 2.28, "HSE06+D3(BJ)": 2.07}, {"member": "α-cristobalite SiO₂(101) with 4.9 F per nm²", "note": "Its flat form's atoms differ in height by 1.3 Å, so that form isn't a level layer.", "r²SCAN+rVV10": 2.19, "PBEsol": 2.61, "rev-vdW-DF2": 2.34, "HSE06+D3(BJ)": 2.18}, {"member": "α-cristobalite SiO₂(101) with 4.9 single silanols per nm²", "r²SCAN+rVV10": 2.2, "PBEsol": 2.63, "rev-vdW-DF2": 2.34, "HSE06+D3(BJ)": 2.17}, {"member": "β-Si₃N₄(10-10) with 4.5 NH₂ and 4.5 NH per nm²", "r²SCAN+rVV10": 2.03, "PBEsol": 2.13, "rev-vdW-DF2": 2.02, "HSE06+D3(BJ)": 1.97}, {"member": "θ-TaN(0001), with a full layer of NH in the places of the next N", "note": "Its own record lists doubts.", "PBEsol": 1.51, "r²SCAN+rVV10": 1.53, "RPBE": 1.96}], "agreement": {"margin": 0.04, "PBEsol against r²SCAN+rVV10": {"on_each_member's_sign": {"agree": 56, "disagree": 0, "too_close_to_tell": 6}, "on_each_pair's_order": {"agree": 1753, "disagree": 18, "too_close_to_tell": 120}, "mean_difference": 0.0758, "mean_absolute_difference_as_percent_of_the_mean_size": 12.8, "mean_absolute_difference_in_changes_between_members_as_percent_of_their_mean_size": 17.8}, "rev-vdW-DF2 against r²SCAN+rVV10": {"on_each_member's_sign": {"agree": 33, "disagree": 0}, "on_each_pair's_order": {"agree": 465, "disagree": 3, "too_close_to_tell": 60}, "mean_difference": 0.0152, "mean_absolute_difference_as_percent_of_the_mean_size": 6.0, "mean_absolute_difference_in_changes_between_members_as_percent_of_their_mean_size": 18.4}, "HSE06+D3(BJ) against r²SCAN+rVV10": {"on_each_member's_sign": {"agree": 32, "disagree": 0}, "on_each_pair's_order": {"agree": 439, "disagree": 5, "too_close_to_tell": 52}, "mean_difference": 0.00344, "mean_absolute_difference_as_percent_of_the_mean_size": 5.4, "mean_absolute_difference_in_changes_between_members_as_percent_of_their_mean_size": 17.5}, "RPBE against r²SCAN+rVV10": {"on_each_member's_sign": {"agree": 24, "disagree": 1, "too_close_to_tell": 6}, "on_each_pair's_order": {"agree": 406, "disagree": 12, "too_close_to_tell": 47}, "mean_difference": 0.0419, "mean_absolute_difference_as_percent_of_the_mean_size": 15.2, "mean_absolute_difference_in_changes_between_members_as_percent_of_their_mean_size": 15.2}}}]}